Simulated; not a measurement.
{"title": "Bi dissolved in Ti₃SiC₂", "series": ["Bi in conducting carbides, on a metal's site", "Bi in conducting carbides, on a non-metal's site", "Guests in Ti₃SiC₂, on the C site", "Guests in Ti₃SiC₂, on the Si site", "Guests in Ti₃SiC₂, on the Ti site"], "method": "Plane-wave PAW DFT in our DFT code, in a neutral periodic cell of the ideal crystal, of fixed size, at 0 K, with no zero-point energy or spin–orbit coupling. The learned potential PET-OMat-S 1.0 proposed starting structures, and gives none of the values. r²SCAN relaxed them with quicker settings: a 2×2×2 k-mesh, a smearing of 0.2 eV, coarser grids, larger cores for a host's late metals, and plane waves that fade out around 390 eV. r²SCAN's energies are single points at those structures, on a 6×6×4 mesh (interpolated from a coarser one) with that cutoff at 390 eV and a search for lower electronic and magnetic states, and are extrapolated from a smearing of 0.1 eV to none. PBEsol, RPBE and optB86b-vdW gave single points on the coarse mesh, with spin only where r²SCAN has moments and with those structures stretched to each one's own lattice, and take r²SCAN's correction for the mesh.", "definitions": "A solution energy is that of putting one guest atom in the crystal, and is positive where that costs energy. The guest comes from rhombohedral Bi. A removed host atom joins its own pure element (hexagonal close-packed Ti; diamond-cubic Si; diamond), so energies for different sites aren't for one equilibrium. A relaxation volume is by how much the defect would swell the crystal at a fixed shape (which the bulk modulus also assumes), from the cell's pressure. The strain energy is roughly what that swelling would take off the solution energy, and hasn't been taken off.", "known_errors": "These solution energies haven't been checked against measurements. In tests, a final mesh 1.6 times as dense moved 9 solution energies by 0.03 eV on average (0.9% of their size, and 0.06 eV at most). Cells of twice the size moved 15 solution energies by 0.05 eV on average (1.4% of their size, and 0.19 eV at most). VASP in our DFT code's place moved 9 solution energies by 0.01 eV on average (0.3% of their size, and 0.03 eV at most).", "host": {"name": "Ti₃SiC₂", "structure": "layered MAX phase", "space_group": "P6_3/mmc (194)", "r²SCAN lattice constants, Å": [3.067, 3.067, 17.681], "r²SCAN bulk modulus, GPa": 193, "supercell": "192 sites, at least 12.27 Å from their images", "formation energy, eV per atom": {"r²SCAN": -0.97, "PBEsol": -0.93, "RPBE": -0.86, "optB86b-vdW": -0.93}, "r²SCAN mean Bader charges, e": {"Ti": 1.62, "Si": -1.04, "C": -1.92}}, "sites": {"on the Ti site": {"solution energy, eV": {"against pure Ti": {"r²SCAN": 6.37, "PBEsol": 6.16, "RPBE": 5.94, "optB86b-vdW": 6.18}}, "agreement": "r²SCAN, PBEsol, RPBE and optB86b-vdW put it from 5.94 to 6.37 eV, a spread of 7% of r²SCAN's value.", "in r²SCAN": {"guest's nearest atoms' distances, Å": {"C": [2.52, 2.52, 2.53], "Si": [2.89, 2.9, 2.9], "Ti": [3.16, 3.16, 3.17, 3.17, 3.18, 3.18]}, "guest's Bader charge, e": 0.7, "guest's Bader volume, Å³": 21.0, "guest's moment, μB": 0.0, "relaxation volume, Å³": 12.8, "those distances in the perfect crystal, Å": {"C": [2.09, 2.09, 2.09], "Si": [2.7, 2.7, 2.7]}, "guest's distance from the site, Å": 0.62, "largest move of a host atom, Å": 0.76, "strain energy of the fixed cell, eV": 0.04, "atoms around the guest (x y z from it, Å)": "C -0.01 -1.82 1.74; C 1.58 0.92 1.74; C -1.59 0.92 1.74; Si -0.01 2.50 -1.45; Si -2.18 -1.24 -1.45; Si 2.18 -1.26 -1.45; Ti 1.53 -2.69 0.66; Ti 3.09 0.02 0.66; Ti -1.54 -2.69 0.66; Ti 1.56 2.68 0.66; Ti -3.11 0.02 0.66; Ti -1.57 2.68 0.66; Ti -0.01 0.01 -3.43; Ti 1.52 -0.88 3.00; Ti -1.53 -0.87 3.00; Ti -0.01 1.77 3.00", "each Wyckoff site's energy over the lowest, with the quicker settings, eV": [["2a", 3.6], ["4f", 0.0]]}}, "on the Si site": {"solution energy, eV": {"against pure Si": {"r²SCAN": 1.25, "PBEsol": 1.24, "RPBE": 1.33, "optB86b-vdW": 1.24}}, "agreement": "r²SCAN, PBEsol, RPBE and optB86b-vdW put it from 1.24 to 1.33 eV, a spread of 7% of r²SCAN's value.", "in r²SCAN": {"guest's nearest atoms' distances, Å": {"Ti": [2.77, 2.77, 2.77, 2.77, 2.78, 2.78], "Si": [3.2, 3.2, 3.2, 3.2, 3.2, 3.2]}, "guest's Bader charge, e": -0.78, "guest's Bader volume, Å³": 25.5, "guest's moment, μB": 0.0, "relaxation volume, Å³": 10.2, "those distances in the perfect crystal, Å": {"Ti": [2.7, 2.7, 2.7, 2.7, 2.7, 2.7], "Si": [3.07, 3.07, 3.07, 3.07, 3.07, 3.07]}, "guest's distance from the site, Å": 0.0, "largest move of a host atom, Å": 0.14, "strain energy of the fixed cell, eV": 0.03, "atoms around the guest (x y z from it, Å)": "Ti -1.58 0.92 -2.08; Ti -1.58 0.92 2.08; Ti 0.00 -1.83 -2.08; Ti 0.00 -1.83 2.08; Ti 1.59 0.92 2.08; Ti 1.59 0.92 -2.08; Si -1.57 -2.79 0.00; Si -3.20 0.03 0.00; Si 3.20 0.03 0.00; Si -1.62 2.76 0.00; Si 1.59 -2.78 0.00; Si 1.63 2.76 0.00"}}, "on the C site": {"solution energy, eV": {"against pure C": {"r²SCAN": 8.59, "PBEsol": 8.28, "RPBE": 8.26, "optB86b-vdW": 8.27}}, "agreement": "r²SCAN, PBEsol, RPBE and optB86b-vdW put it from 8.26 to 8.59 eV, a spread of 4% of r²SCAN's value.", "in r²SCAN": {"guest's nearest atoms' distances, Å": {"Ti": [2.45, 2.45, 2.45, 2.54, 2.54, 2.54], "C": [3.12, 3.12, 3.12, 3.12, 3.12, 3.12]}, "guest's Bader charge, e": -0.75, "guest's Bader volume, Å³": 21.8, "guest's moment, μB": 0.0, "relaxation volume, Å³": 25.8, "those distances in the perfect crystal, Å": {"Ti": [2.09, 2.09, 2.09, 2.19, 2.19, 2.19]}, "guest's distance from the site, Å": 0.24, "largest move of a host atom, Å": 0.48, "strain energy of the fixed cell, eV": 0.17, "atoms around the guest (x y z from it, Å)": "Ti 1.86 -1.08 -1.17; Ti 0.00 2.16 -1.17; Ti -1.87 -1.07 -1.17; Ti -1.69 0.98 1.61; Ti 0.00 -1.96 1.62; Ti 1.69 0.98 1.62; C 1.56 -2.69 0.21; C 3.11 -0.01 0.21; C -1.56 -2.69 0.21; C 1.55 2.70 0.21; C -3.12 -0.01 0.21; C -1.55 2.70 0.21; C 1.55 -0.89 2.80; C -1.55 -0.89 2.80; C 0.00 1.79 2.80"}}}, "run_times": ["r²SCAN relaxation of the perfect supercell, in our DFT code (192 atoms): 189 s on 16 vCPUs (AMD EPYC).", "r²SCAN single points at the full cutoff, on the fine mesh with a search for lower electronic states, and on the coarse mesh, in our DFT code (192 atoms): 1,131 s on 32 vCPUs (AMD EPYC).", "single points in PBEsol, RPBE, optB86b-vdW, in our DFT code (192 atoms): 349 s on 8 vCPUs (AMD EPYC).", "relaxations of a reference crystal or molecule in each functional, in our DFT code, 10 runs (2 to 12 atoms): 4 to 50 s each on 8 vCPUs (AMD EPYC, Intel Xeon 6975P-C).", "a search for single sites' forms with the learned potential PET-OMat-S 1.0, which only proposes structures, 3 runs (192 atoms): 80 to 155 s each on 4 vCPUs (AMD EPYC).", "r²SCAN relaxations of one site, in our DFT code, 3 runs (192 atoms): 216 to 530 s each on 8 vCPUs (AMD EPYC 9755).", "r²SCAN single points at the full cutoff, on the fine mesh with a search for lower electronic states, and on the coarse mesh, in our DFT code, 3 runs (192 atoms): 52 to 53 s each on one H100.", "single points in PBEsol, RPBE, optB86b-vdW, in our DFT code, 3 runs (192 atoms): 13 to 20 s each on one H100."]}